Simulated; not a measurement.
{"formula": "Fr2KAuF6", "space_group": "Fm-3m", "property": "magnetic ground state among collinear orders", "method": {"name": "r²SCAN", "program": "dft", "known_error": "On insulators without a U in our tests, it told rightly whether a magnet has a net moment or is an antiferromagnet in 124 of 135, missed measured ordered moments by 0.4 μB on average, and gave an order to 9 of 22 that really have none."}, "notes": ["The moments are spins alone, and a site's is that within a sphere whose radius is about 0.4 of its atom's shortest bond.", "The values with spin–orbit coupling rest on a further run, with no atom moved and the spins started along c. All the others leave it out.", "Nearly all the compounds of Fr from which the hull is built are copies of like elements' compounds, so a missing competing phase is likelier than usual."], "caution": "Some of these results are doubtful; see the notes after them.", "values": {"magnetic_order": "antiferromagnetic", "kind_of_order_is_decided_in_this_method": true, "net_moment_μB_per_formula_unit": 0.0, "site_moments_μB": {"Au": [1.02, -1.02], "F": [0.14, -0.14]}, "with_spin_orbit": {"sizes_of_spin_moments_μB": {"Au": 1.0}}, "without_it_on_the_same_k_points": {"sizes_of_spin_moments_μB": {"Au": 1.02}}, "list_of_orders": [{"order": "the ground state's order (spins opposed in half of the Au–Au pairs at 6.61 Å)", "energy_meV_per_magnetic_atom": -2.2}, {"order": "spins opposed in 2/3 of the Au–Au pairs at 6.61 Å", "energy_meV_per_magnetic_atom": -0.5}, {"order": "parallel spins", "energy_meV_per_magnetic_atom": 0}, {"order": "no moments", "energy_meV_per_magnetic_atom": 764}]}, "structure": {"cell": {"a": 9.354}, "sites": [["Fr", "8c", 0.25, 0.25, 0.25], ["K", "4a", 0, 0, 0], ["Au", "4b", 0.5, 0.5, 0.5], ["F", "24e", 0.273, 0, 0]], "relaxed_in": "r²SCAN", "starting_structure": "a guess, made by putting other elements into another crystal's structure, with its cell estimated from like compounds, by learned potentials and a fit to DFT's volumes"}, "ground_state": {"method": "r²SCAN", "program": "dft", "energy_above_hull_meV_per_atom": 17}, "notes_on_the_results": {"notes": ["By their coarse meshes of k-points, the list's energies can be several meV off.", "Spins are opposed in half of the Au–Au pairs at 6.61 Å and in all at 9.35 Å. The spins form alternating (111) layers, 5.4 Å apart. With its spins parallel, the net moment is 2.00 μB per formula unit, which counts the spin outside the spheres too.", "This is the lowest state found from four collinear starts. The list's distances and energies, per Au, are from rougher runs with fewer k-points, on the structure relaxed from parallel spins. With the full k-points, and relaxed only where that promised a gain, this state lies 2.1 meV per Au below parallel spins. Relaxing this order promised next to no gain, so its structure is the one to which the parallel start relaxed. In the list, the state at +764 is a metal.", "Without a U, the gap in r²SCAN of a compound with moments on an open d shell can be several times too narrow."]}}